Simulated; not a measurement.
{"formula": "FrClO4", "space_group": "Pnma", "property": "Bader charges", "method": {"name": "r²SCAN, with Bader's analysis of the density", "program": "our DFT code", "known_error": "In our tests on over 100 crystals, our DFT code's and VASP's mean charges of an element differed by 0.01 e in the median, and by about 0.3 e at most, in perchlorates, where our DFT code's match a calculation with all the electrons."}, "notes": ["A Bader charge is not an oxidation state: in a salt it's usually smaller, and in an alloy it also counts how the atoms share the space.", "Our own script averages the atoms' charges, and gives any maximum of the density on a bond between two like atoms of a non-metal or metalloid to those atoms.", "The values leave out spin–orbit coupling.", "The remaining notes are on the crystal's structure and ground state.", "Nearly all the compounds of Fr from which the hull is built are copies of like elements' compounds, so a missing competing phase is likelier than usual.", "The gap in r²SCAN is typically 20 to 30% too narrow, by our tests."], "caution": "The crystal's structure or ground state is in some doubt; see the notes after the results.", "values": {"mean_charges_e": {"Fr": 0.96, "Cl": 3.32, "O": -1.07}, "mean_basin_volumes_Å3": {"Fr": 41.0, "Cl": 5.5, "O": 18.0}}, "structure": {"cell": {"a": 10.172, "b": 6.022, "c": 8.039}, "sites": [["Fr", "4c", 0.1989, 0.25, 0.1533], ["Cl", "4c", 0.0351, 0.25, 0.7064], ["O", "4c", 0.1098, 0.25, 0.5536], ["O", "4c", 0.3954, 0.25, 0.8288], ["O", "8d", 0.0676, 0.0537, 0.8033]], "relaxed_in": "r²SCAN", "starting_structure": "a guess, made by putting other elements into another crystal's structure, with its cell estimated from like compounds, by learned potentials and a fit to DFT's volumes"}, "ground_state": {"method": "r²SCAN", "program": "our DFT code", "energy_above_hull_meV_per_atom": 20, "magnetic_order": "none"}, "notes_on_the_results": {"notes": ["The basins leave out 4% of the cell, where the density is under 0.001 electrons per bohr³.", "The remaining notes are on the crystal's structure and ground state.", "The crystal's relaxation moved far from the starting structure."]}, "run_times": {"this_property": ["Our DFT code, r²SCAN single point with Bader charges (24 atoms, 72 k-points): 1.9 min on 4 vCPUs (Intel Xeon)."]}}